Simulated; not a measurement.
{"material": "I4/mmm SrGa₄(112) on R-3m CuCrO₂(1-102)", "family": "metals on semiconductors and insulators", "design": {"substrate": "CuCrO2", "film": "SrGa4", "fit": 1}, "method": "One abrupt interface between two stoichiometric slabs in vacuum, at 0 K, with the film strained to the substrate. Indices are on the axes of each space group's standard setting. Each crystal was relaxed beforehand in r²SCAN+rVV10 in VASP. The learned potential PET-MAD ranked its faces and endings, and with D3 chose the arrangement, and but for magnetic metals and some other magnets set the film's thinning and inner displacements and each slab's far face, which DFT holds as they are. r²SCAN+rVV10 in our DFT code (PAW, 480 eV, dipole correction) relaxed up to 6 Å on each side of the interface, and the same atoms of each slab alone, for up to three pairs of endings. The values are those of the pair with the highest work of separation less the cost of its two cuts, which is the potential's less what the bare slabs gain in DFT. Band edges are those of the unstrained bulk crystals in HSE06, plus any spin–orbit shift from r²SCAN in VASP, lined up by the atoms' potentials in each slab's middle, and followed to the interface along any field there.", "check_against_measurements": {"summary": "The barriers were compared with published measurements on 249 pairs, whatever face was measured and with a pair's two barriers related by its measured gap, and were 0.45 eV off for electrons and 0.53 for holes (root mean square), with the largest misses on wide gaps. Their differences between two substrates under one metal beat predicting none, though for electrons only narrowly without the gaps of over 5 eV, but those between two metals on one substrate didn't: they were 0.44 eV off against 0.38, though 70% of those measured at 0.2 eV or more had the right sign. The works were compared with those of 62 pairs, mostly from liquid drops on ceramics or glass and then raised by 28% (the median by which the solid metals' calculated surface energies exceed their liquids' measured surface tensions), and were 0.76 J/m² too high on average, most of all on nitrides, SiC and diamond, and their differences were worse than predicting none (1.04 against 0.54 J/m²). The dipole is unchecked. Where two metals' barriers were calculated to differ by 0.65 eV or more, the measured difference was typically a third of that, so a ranking of metals is the calculation's, and may not hold in real contacts. The 25 electron barriers that were calculated at 0.6 eV or less, with 1.5 eV or more for holes, were 0.5 eV too low on average. About a fifth of the library was added after this comparison: most of its magnets, ordered alloys and semimetals, every crystal of over 24 atoms, and those with Pr, Nd or a noble gas. Eleven electron barriers with those metals, seven of them Cr's, were then 0.77 eV off, or 0.43 without Cr on BN, which was 2.2 eV too low. Three more were stopped unfinished.", "properties": {"electron barrier": {"bar": "missed, with an error in a change of substrate of 0.63 eV, against a bar of 0.40 and 1.31 for predicting no change", "least_change_taken_as_resolved": "0.65 eV"}, "hole barrier": {"bar": "missed, with an error in a change of substrate of 0.80 eV, against a bar of 0.40 and 1.71 for predicting no change", "least_change_taken_as_resolved": "0.8 eV"}}, "failed": {"a barrier's change between two metals on one substrate": "an error of 0.44 eV, against a bar of 0.40 and 0.38 for predicting no change", "work of separation": "an error in a change of 1.04 J/m², against a bar of 0.45 and 0.54 for predicting no change"}}, "known_limit": "Against measurements of liquid metals on crystals with a gap, this method's works of separation did worse than predicting no change. They are those of ideal, clean faces, and can be many times the measured ones, above all on diamond, SiC and nitrides.", "warnings": ["HSE06 can miss a magnet's gap by over 1 eV. It makes those of iron(III)'s and chromium(III)'s oxides too wide, and those of manganese(II)'s compounds too narrow.", "Nothing tests how far the two crystals would react in time, or whether this interface could be grown. Other faces, endings or oxygen contents can give very different values."], "substrate": {"formula": "CuCrO2", "space_group": "R-3m", "lattice_lengths_A": [2.933, 2.933, 17.195], "face": "(1-102)", "cells_in_the_ending": 1, "outer_planes_before_relaxing": "O, CuCr at 0.5 Å, O at 1.0 Å, O at 2.4 Å", "on_the_relaxed_bare_face": "each element's outermost atom lies at a depth of 0.0 Å for O, 0.5 Å for Cr and 0.5 Å for Cu", "space_group_note": "The group is that without the spins. The cell was relaxed in a magnetic order of lower symmetry.", "hse06_gap_eV": 3.26, "r2scan_rvv10_gap_without_spin_orbit_coupling_eV": 1.89, "spin_orbit_coupling_included": false, "bare_ionisation_energy_eV": 5.76, "bare_electron_affinity_eV": 2.5}, "film": {"formula": "SrGa4", "space_group": "I4/mmm", "lattice_lengths_A": [4.405, 4.405, 10.643], "face": "(112)", "cells_in_the_ending": 1, "outer_planes_before_relaxing": "Ga, SrGa₂ at 0.6 Å, Ga at 1.3 Å, Ga at 2.7 Å", "on_the_relaxed_bare_face": "each element's outermost atom lies at a depth of 0.0 Å for Ga and 0.4 Å for Sr", "note": "The lattice lengths are the unstrained crystal's, and the bare levels the strained film's.", "bare_work_function_eV": 3.87}, "fit": "1 cell of SrGa₄(112) on 2 of CuCrO₂(1-102), with [11-1] along [11-20], in 35.4 Å² and 89 atoms; the film is strained by −3.7% and −4.3% in the plane and +3.4% along its normal", "values": {"electron_barrier_eV": 1.91, "hole_barrier_eV": 1.35, "work_of_separation_J_per_m2": 1.11, "shortest_distance_across_A": 2.39, "interface_dipole_eV": -0.54}, "standard_errors": {}, "definitions": {"electron_barrier_eV": "The substrate's conduction edge less the Fermi level.", "hole_barrier_eV": "The Fermi level less the substrate's valence edge.", "work_of_separation_J_per_m2": "The energy to part the interface into two relaxed slabs, with the film still strained.", "shortest_distance_across_A": "The shortest distance between an atom of the substrate and one of the film.", "interface_dipole_eV": "How far joining raises the film's levels against the substrate's, from where a common vacuum level puts them."}, "search": ["the learned potential PET-MAD, with D3's dispersion, relaxed 32 placings, and has a work of separation of 0.97 J/m² for this one", "CuCrO₂ ends, before relaxing and in one cell of its face, in O, CuCr at 0.5 Å, O at 1.0 Å, O at 2.4 Å", "SrGa₄ ends, before relaxing and in one cell of its face, in Ga, SrGa₂ at 0.6 Å, Ga at 1.3 Å, Ga at 2.7 Å", "the potential has no spin, and was given Ga in place of Cr"], "other_endings": [], "bonding": "shortest distance across 2.39 Å (Sr–O, the film's atom first); contacts within 1.17 times their covalent radii and 0.7 Å of both atoms' shortest: Sr–O 2.8 per nm² at 2.39 Å, Ga–Cr 2.8 per nm² at 2.70 Å", "magnetism": ["bulk CuCrO₂ is antiferromagnetic, with 2.8 µB on Cr, which came lowest from 4 collinear starts in VASP's r²SCAN before it was relaxed, though another nearly ties with it; longer and non-collinear orders weren't tried, and the real crystal's may differ", "in our DFT code's spheres, which differ from VASP's, its magnetic atoms nearest the interface have 2.4 µB on Cr, against 2.4 µB on Cr at the bare face; inside the slab they have 2.4 µB on Cr", "CuCrO₂'s cells are counted as magnetic ones, and its slab's moments needn't cancel", "CuCrO₂'s edges leave out spin–orbit coupling", "with spins started as in the bulk, the joined cell has 0.1 µB, and its parts 0.0"], "moments_of_the_structures_atoms_bohr_magnetons": [-0.01, 0.01, -2.32, -0.01, 0.01, 2.39, -0.01, 0.0, -0.0, 0.02, -2.4, -0.0, 0.0, 2.4, -0.02, 0.0, -0.0, 0.02, -2.4, -0.0, 0.0, 2.39, -0.02, 0.0, -0.0, 0.02, -2.38, -0.0, 0.01, 2.43, -0.01, 0.01, -0.01, 0.01, -2.32, -0.01, 0.01, 2.39, -0.01, 0.0, -0.0, 0.02, -2.4, -0.0, 0.0, 2.4, -0.02, 0.0, -0.0, 0.02, -2.4, -0.0, 0.0, 2.39, -0.02, 0.0, -0.0, 0.01, -2.38, -0.0, 0.01, 2.36, -0.01, 0.01, 0.0, -0.0, -0.0, -0.0, 0.0, 0.0, -0.0, -0.0, -0.0, 0.0, 0.0, -0.0, -0.0, 0.0, -0.0, -0.0, -0.0, -0.0, -0.0, -0.0, -0.01, 0.0, -0.01, -0.0, -0.01], "structure": {"cell_A": [[5.938, 0.0, 0.0], [0.0, 5.962, 0.0], [0.0, 0.0, 46.08]], "symbols": "O Cu Cr O O Cr Cu O O Cu Cr O O Cr Cu O O Cu Cr O O Cr Cu O O Cu Cr O O Cr Cu O O Cu Cr O O Cr Cu O O Cu Cr O O Cr Cu O O Cu Cr O O Cr Cu O O Cu Cr O O Cr Cu O Ga Sr Ga Ga Ga Ga Sr Ga Ga Ga Ga Sr Ga Ga Ga Ga Sr Ga Ga Ga Ga Sr Ga Ga Ga", "substrate_atoms": 64, "positions_from_the_learned_potential_A": [[0.0, 3.9, 6.97], [0.0, 5.67, 7.54], [1.49, 2.9, 7.56], [5.94, 1.53, 7.94], [1.49, 3.15, 9.48], [5.94, 1.93, 9.92], [1.49, 4.93, 9.97], [1.48, 0.74, 10.45], [0.0, 2.41, 11.86], [0.0, 4.18, 12.38], [1.48, 1.2, 12.38], [0.0, 5.95, 12.89], [1.48, 1.72, 14.3], [0.0, 0.5, 14.81], [1.48, 3.48, 14.81], [1.48, 5.25, 15.33], [0.0, 1.02, 16.73], [0.0, 2.79, 17.24], [1.48, 5.77, 17.24], [0.0, 4.55, 17.76], [1.48, 0.32, 19.16], [0.0, 5.07, 19.67], [1.48, 2.09, 19.67], [1.48, 3.86, 20.2], [0.0, 5.57, 21.61], [0.01, 1.38, 22.15], [1.47, 4.33, 22.13], [5.94, 3.15, 22.69], [1.56, 4.77, 24.06], [5.92, 3.63, 24.71], [1.56, 0.62, 24.46], [1.5, 2.37, 25.08], [2.97, 3.9, 6.97], [2.97, 5.67, 7.54], [4.46, 2.9, 7.56], [2.97, 1.53, 7.94], [4.45, 3.15, 9.48], [2.97, 1.93, 9.92], [4.46, 4.93, 9.97], [4.45, 0.74, 10.45], [2.97, 2.41, 11.86], [2.97, 4.18, 12.38], [4.45, 1.2, 12.38], [2.97, 5.95, 12.89], [4.45, 1.72, 14.3], [2.97, 0.5, 14.81], [4.45, 3.48, 14.81], [4.45, 5.25, 15.33], [2.97, 1.02, 16.73], [2.97, 2.79, 17.24], [4.45, 5.77, 17.24], [2.97, 4.55, 17.76], [4.45, 0.32, 19.16], [2.97, 5.07, 19.67], [4.45, 2.09, 19.67], [4.46, 3.86, 20.2], [2.97, 5.53, 21.59], [2.97, 1.33, 22.06], [4.47, 4.34, 22.13], [2.97, 3.1, 22.56], [4.39, 4.8, 24.06], [2.97, 3.42, 24.45], [4.42, 0.61, 24.6], [4.44, 2.39, 25.05], [2.64, 4.78, 39.11], [1.43, 1.8, 38.75], [4.38, 3.08, 38.7], [4.38, 0.52, 38.7], [0.26, 4.78, 38.32], [3.85, 1.8, 36.42], [2.77, 4.78, 35.81], [5.73, 0.18, 35.99], [5.73, 3.42, 35.99], [1.64, 1.8, 35.34], [5.34, 4.79, 33.75], [4.28, 1.8, 33.14], [1.3, 3.22, 33.14], [1.31, 0.38, 33.14], [3.21, 4.78, 32.53], [0.97, 1.81, 30.95], [5.77, 4.79, 30.38], [2.8, 0.18, 30.29], [2.79, 3.44, 30.29], [4.68, 1.8, 29.9], [2.29, 4.85, 27.97], [1.14, 1.87, 27.42], [4.13, 3.15, 27.74], [4.13, 0.57, 27.6], [5.87, 4.85, 27.0]], "relaxed_positions_A": [[0.0, 3.9, 6.97], [0.0, 5.67, 7.54], [1.49, 2.9, 7.56], [5.94, 1.53, 7.94], [1.49, 3.15, 9.48], [5.94, 1.93, 9.92], [1.49, 4.93, 9.97], [1.48, 0.74, 10.45], [0.0, 2.41, 11.86], [0.0, 4.18, 12.38], [1.48, 1.2, 12.38], [0.0, 5.95, 12.89], [1.48, 1.72, 14.3], [0.0, 0.5, 14.81], [1.48, 3.48, 14.81], [1.48, 5.25, 15.33], [0.0, 1.02, 16.73], [0.0, 2.79, 17.24], [1.48, 5.77, 17.24], [0.0, 4.55, 17.76], [1.48, 0.32, 19.16], [0.0, 5.07, 19.67], [1.48, 2.09, 19.67], [1.48, 3.86, 20.18], [-0.0, 5.58, 21.59], [-0.01, 1.38, 22.09], [1.47, 4.36, 22.1], [5.93, 3.15, 22.6], [1.5, 4.85, 24.01], [5.92, 3.64, 24.56], [1.48, 0.68, 24.37], [1.48, 2.42, 24.99], [2.97, 3.9, 6.97], [2.97, 5.67, 7.54], [4.46, 2.9, 7.56], [2.97, 1.53, 7.94], [4.45, 3.15, 9.48], [2.97, 1.93, 9.92], [4.46, 4.93, 9.97], [4.45, 0.74, 10.45], [2.97, 2.41, 11.86], [2.97, 4.18, 12.38], [4.45, 1.2, 12.38], [2.97, 5.95, 12.89], [4.45, 1.72, 14.3], [2.97, 0.5, 14.81], [4.45, 3.48, 14.81], [4.45, 5.25, 15.33], [2.97, 1.02, 16.73], [2.97, 2.79, 17.24], [4.45, 5.77, 17.24], [2.97, 4.55, 17.76], [4.45, 0.32, 19.16], [2.97, 5.07, 19.67], [4.45, 2.09, 19.67], [4.45, 3.86, 20.18], [2.97, 5.57, 21.59], [2.97, 1.36, 22.11], [4.46, 4.36, 22.11], [2.96, 3.14, 22.59], [4.42, 4.85, 24.02], [2.97, 3.56, 24.47], [4.45, 0.68, 24.48], [4.44, 2.44, 24.97], [2.75, 4.88, 39.04], [1.53, 1.9, 38.68], [4.48, 3.17, 38.63], [4.48, 0.62, 38.64], [0.37, 4.88, 38.25], [3.96, 1.89, 36.36], [2.88, 4.88, 35.75], [5.84, 0.28, 35.92], [5.84, 3.52, 35.92], [1.74, 1.9, 35.27], [5.45, 4.88, 33.68], [4.38, 1.9, 33.08], [1.41, 3.32, 33.08], [1.42, 0.48, 33.07], [3.32, 4.88, 32.47], [1.04, 1.89, 30.85], [5.85, 4.88, 30.33], [2.87, 0.28, 30.17], [2.85, 3.52, 30.19], [4.76, 1.91, 29.79], [2.3, 4.88, 27.89], [1.18, 1.91, 27.31], [4.17, 3.2, 27.55], [4.16, 0.59, 27.52], [5.92, 4.9, 26.94]], "largest_force_eV_per_A": 0.063}, "run_times": ["structure search with the learned potential PET-MAD and D3 (89 atoms): 155 s on 16 vCPUs (AMD EPYC).", "r²SCAN+rVV10 potentials and edges of a bulk crystal in our DFT code (8 atoms): 12 s on 16 vCPUs (AMD EPYC).", "HSE06 band edges of a bulk crystal in our DFT code (8 atoms): 13 s on 16 vCPUs (AMD EPYC).", "r²SCAN+rVV10 relaxation of a slab in our DFT code, 3 runs (25 to 89 atoms): 96 to 1,160 s each on 16 vCPUs (AMD EPYC).", "r²SCAN+rVV10 single point of a slab in our DFT code (89 atoms): 295 s on 60 vCPUs (AMD EPYC).", "r²SCAN+rVV10 single point of a slab in our DFT code, 2 runs (25 to 64 atoms): 27 to 145 s each on 16 vCPUs (AMD EPYC)."]}